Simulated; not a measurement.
{"material": "amorphous Si₇₁Sc₂₀La₉ oxide", "family": "silicate, aluminate and oxynitride glasses", "design": {"Al": 0, "Mg": 0, "Sr": 0, "La": 9, "Y": 0, "Sc": 20, "Ta": 0, "Ti": 0, "nitrogen": 0}, "nominal_atomic_percent": {"Si": 24.87, "Sc": 7.0, "La": 3.15, "O": 64.97}, "method": "One small cell of this glass, which a learned potential quenched from the melt. r²SCAN in the DFT code relaxed the atoms without spin, in a cell whose volume the potential had set, and HSE06 was run on the result. A gap lies between a cell's highest filled and lowest empty levels at Γ, so tail and defect states count. The formation energy is from the elements' crystals and O₂ and N₂ molecules, with no correction. The quench is many orders of magnitude faster than any real melt's, and the glass has no hydrogen or pores, so a deposited film may be denser or lighter. This composition may crystallise or unmix when it is really melted.", "check_against_measurements": "None of these values has been checked against measurements.", "atoms_in_the_cell": {"La": 3, "O": 52, "Sc": 5, "Si": 20}, "shows_crystalline_order": false, "formation_energy_ev_per_atom": -3.112, "r2scan_gap_ev": 4.461, "hse06_gap_ev": 5.864, "relaxation": {"converged": true, "steps": 8, "energy_change_ev": -0.118, "largest_force_left_ev_per_angstrom": 0.072}, "structure_from_the_learned_potential": {"cubic_cell_side_angstrom": 10.522, "positions_angstrom": {"La": [[4.309, 7.221, 1.639], [10.141, 8.837, 5.009], [5.712, 3.075, 2.983]], "O": [[3.452, 9.967, 2.451], [5.124, 7.861, 10.144], [0.808, 8.07, 9.548], [8.526, 6.842, 3.337], [7.037, 0.852, 6.755], [3.173, 9.753, 10.299], [8.585, 10.228, 9.317], [9.514, 7.937, 7.528], [5.24, 5.181, 1.153], [6.806, 4.582, 9.402], [6.803, 9.813, 3.038], [2.257, 1.377, 0.964], [9.76, 3.339, 4.503], [6.954, 3.322, 1.192], [5.82, 10.03, 8.541], [6.646, 7.716, 8.0], [1.12, 9.404, 1.306], [1.534, 7.912, 7.166], [8.26, 2.292, 9.528], [9.862, 0.991, 6.378], [4.814, 5.635, 7.022], [1.345, 0.455, 8.081], [2.706, 4.271, 8.121], [7.513, 1.675, 3.779], [2.454, 5.622, 5.928], [0.694, 6.947, 4.49], [0.453, 5.656, 8.453], [6.715, 4.799, 3.836], [9.388, 10.293, 3.473], [4.869, 9.358, 4.744], [1.859, 1.83, 5.964], [7.727, 6.221, 5.8], [2.383, 9.484, 4.948], [0.398, 3.029, 7.759], [3.977, 3.408, 5.878], [1.541, 4.541, 3.659], [7.579, 9.061, 5.511], [3.265, 6.78, 3.929], [6.152, 7.393, 3.957], [5.784, 2.22, 8.634], [2.152, 6.978, 1.05], [4.009, 8.448, 7.698], [0.499, 2.704, 2.177], [7.603, 3.613, 7.2], [4.248, 0.962, 6.935], [9.987, 7.334, 1.182], [8.099, 0.711, 1.263], [10.348, 1.317, 0.044], [3.841, 1.246, 4.358], [9.847, 4.898, 2.271], [1.181, 3.578, 10.197], [7.82, 5.91, 0.916]], "Sc": [[7.918, 9.366, 7.673], [6.773, 5.726, 7.401], [2.304, 9.381, 8.575], [3.212, 7.808, 5.887], [8.466, 2.255, 5.617]], "Si": [[5.332, 8.435, 8.682], [6.447, 8.962, 4.374], [3.444, 1.872, 5.845], [0.915, 2.292, 0.689], [2.485, 10.301, 1.11], [8.795, 0.941, 10.313], [3.526, 4.718, 6.786], [1.155, 4.159, 8.66], [7.297, 6.222, 4.268], [7.169, 3.095, 8.687], [6.692, 4.768, 0.563], [8.049, 0.39, 2.865], [0.694, 1.544, 7.093], [0.35, 7.28, 8.128], [1.922, 5.939, 4.356], [9.062, 6.236, 1.917], [3.567, 10.15, 4.083], [5.716, 0.902, 7.671], [0.09, 3.842, 3.248], [0.901, 7.891, 0.696]]}}, "structure_relaxed_by_dft": {"cubic_cell_side_angstrom": 10.522, "positions_angstrom": {"La": [[4.33, 7.204, 1.622], [10.149, 8.867, 4.979], [5.764, 3.065, 2.861]], "O": [[3.448, 9.993, 2.456], [5.062, 7.844, 10.082], [0.81, 8.068, 9.58], [8.513, 6.832, 3.357], [7.065, 0.862, 6.774], [3.148, 9.783, 10.316], [8.585, 10.214, 9.301], [9.501, 7.904, 7.57], [5.287, 5.161, 1.126], [6.848, 4.582, 9.393], [6.827, 9.777, 3.005], [2.24, 1.403, 1.01], [9.705, 3.374, 4.496], [7.1, 3.379, 1.19], [5.826, 10.036, 8.542], [6.618, 7.727, 7.972], [1.111, 9.43, 1.342], [1.515, 7.899, 7.201], [8.277, 2.282, 9.502], [9.879, 1.013, 6.346], [4.83, 5.583, 7.064], [1.305, 0.418, 8.071], [2.703, 4.236, 8.13], [7.517, 1.646, 3.766], [2.458, 5.608, 5.949], [0.762, 6.979, 4.54], [0.458, 5.643, 8.488], [6.676, 4.797, 3.804], [9.405, 10.276, 3.434], [4.883, 9.375, 4.708], [1.874, 1.849, 6.006], [7.695, 6.171, 5.789], [2.384, 9.483, 4.936], [0.383, 3.007, 7.8], [3.984, 3.402, 5.883], [1.509, 4.522, 3.676], [7.594, 9.054, 5.491], [3.276, 6.738, 3.936], [6.139, 7.385, 3.953], [5.795, 2.231, 8.638], [2.152, 6.996, 1.09], [3.989, 8.482, 7.651], [0.416, 2.686, 2.185], [7.603, 3.616, 7.187], [4.272, 0.969, 6.94], [9.992, 7.389, 1.246], [8.091, 0.72, 1.242], [10.359, 1.282, 0.028], [3.818, 1.249, 4.365], [9.85, 4.932, 2.258], [1.176, 3.577, 10.224], [7.827, 5.978, 0.9]], "Sc": [[7.923, 9.352, 7.663], [6.787, 5.723, 7.406], [2.297, 9.382, 8.595], [3.122, 7.798, 5.879], [8.458, 2.26, 5.607]], "Si": [[5.306, 8.446, 8.647], [6.458, 8.952, 4.357], [3.457, 1.868, 5.856], [0.889, 2.29, 0.7], [2.465, 10.323, 1.131], [8.791, 0.936, 10.294], [3.527, 4.695, 6.801], [1.157, 4.139, 8.68], [7.271, 6.209, 4.258], [7.186, 3.094, 8.673], [6.751, 4.8, 0.542], [8.057, 0.371, 2.838], [0.692, 1.544, 7.105], [0.338, 7.268, 8.169], [1.936, 5.913, 4.362], [9.056, 6.269, 1.924], [3.577, 10.159, 4.082], [5.738, 0.913, 7.679], [0.048, 3.858, 3.239], [0.909, 7.914, 0.738]]}}, "run_times": ["a learned potential's quench at 7 K/ps in LAMMPS, 4 melts to a run, 4 runs (400 to 402 atoms): 5,274 to 5,338 s each on 4 vCPUs (AMD EPYC).", "a learned potential's quench of 6 small cells in LAMMPS (80 atoms): 245 s on 4 vCPUs (AMD EPYC).", "r²SCAN relaxation, 6 runs (80 atoms): 33 to 63 s each on 16 vCPUs (AMD EPYC, Intel Xeon).", "r²SCAN single point, 6 runs (80 atoms): 6 to 15 s each on 16 vCPUs (AMD EPYC, Intel Xeon).", "HSE06 single point, 6 runs (80 atoms): 12 to 16 s each on 16 vCPUs (AMD EPYC)."]}